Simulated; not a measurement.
{"material": "R-3m Bi₂Te₃(0001) on Pm-3m KMgF₃(110)", "family": "junctions of semiconductors and insulators", "design": {"substrate": "KMgF3", "film": "Bi2Te3", "fit": 1}, "method": "One abrupt interface between two stoichiometric slabs in vacuum, at 0 K, with the film strained to the substrate. Indices are on the axes of each space group's standard setting. Each crystal was relaxed beforehand in r²SCAN+rVV10 in VASP. The learned potential PET-MAD ranked its faces and endings, and with D3 chose the arrangement, and but for magnetic metals and some other magnets set the film's thinning and inner displacements and each slab's far face, which DFT holds as they are. r²SCAN+rVV10 in our DFT code (PAW, 480 eV, dipole correction) relaxed up to 6 Å on each side of the interface, and the same atoms of each slab alone, for up to three pairs of endings. The values are those of the pair with the highest work of separation less the cost of its two cuts, which is the potential's less what the bare slabs gain in DFT. Band edges are those of the unstrained bulk crystals in HSE06, plus any spin–orbit shift, lined up by the atoms' potentials in each slab's middle, and followed to the interface along any field there. The spin–orbit shifts of Bi₂Te₃ are HSE06's own, on that build. They're how far the whole zone's edges move, against the mean potential, when the coupling is turned on.", "check_against_measurements": {"summary": "The valence offsets were compared with published measurements on 103 pairs, whatever face was measured, and the conduction offsets on 40, many of them derived from measured gaps. They were 0.91 and 0.93 eV off (root mean square). Half of the valence offsets were within 0.38 eV, but 19 missed by over 1 eV, and the worst by 3.9 eV. Sorted afterwards, those with a face that is said to be made neutral by a partly filled plane, or with a warning of a field, did no better than predicting no change, and those with a gap of over 6 eV were about 1.2 eV off. The work and the dipole are unchecked. About a fifth of the library was added after this comparison: most of its magnets, ordered alloys and semimetals, every crystal of over 24 atoms, and those with Pr, Nd or a noble gas.", "properties": {"valence offset": {"bar": "missed, with a mean error in a change of 0.92 eV, against a bar of 0.35 and 1.76 for predicting no change", "least_change_taken_as_resolved": "0.95 eV"}, "conduction offset": {"bar": "missed, with a mean error in a change of 0.70 eV, against a bar of 0.35 and 1.42 for predicting no change", "least_change_taken_as_resolved": "0.95 eV"}}}, "known_limit": "Our DFT code often warns that a k-mesh, which is shifted off Γ, lacks the crystal's symmetry. For 107 bulk crystals with that warning, the HSE06 gaps were within 0.1 eV of VASP's. Its effect on the slabs is untested.", "warnings": ["Nothing tests how far the two crystals would react in time, or whether this interface could be grown. Other faces, endings or oxygen contents can give very different values."], "caution": "Some of these results are doubtful; see the notes after them.", "substrate": {"formula": "KMgF3", "space_group": "Pm-3m", "lattice_lengths_A": [3.95, 3.95, 3.95], "face": "(110)", "cells_in_the_ending": 1, "outer_planes_before_relaxing": "F, KMgF at 1.4 Å, F₂ at 2.8 Å (the cut goes through a plane of F₂, and leaves it partly filled, with F)", "on_the_relaxed_bare_face": "each element's outermost atom lies at a depth of 0.0 Å for F, 1.0 Å for K and 1.3 Å for Mg", "hse06_gap_eV": 9.8, "r2scan_rvv10_gap_without_spin_orbit_coupling_eV": 8.41, "spin_orbit_coupling_included": false, "bare_ionisation_energy_eV": 10.48, "bare_electron_affinity_eV": 0.68}, "film": {"formula": "Bi2Te3", "space_group": "R-3m", "lattice_lengths_A": [4.393, 4.393, 31.582], "face": "(0001)", "cells_in_the_ending": 1, "outer_planes_before_relaxing": "Te, Bi at 1.7 Å", "on_the_relaxed_bare_face": "each element's outermost atom lies at a depth of 0.0 Å for Te and 1.6 Å for Bi", "note": "The lattice lengths are the unstrained crystal's, and the bare levels the strained film's.", "hse06_gap_eV": 0.08, "r2scan_rvv10_gap_without_spin_orbit_coupling_eV": 0.72, "spin_orbit_coupling_included": true, "bare_ionisation_energy_eV": 5.41, "bare_electron_affinity_eV": 5.33}, "fit": "5 cells of Bi₂Te₃(0001) on 4 of KMgF₃(110), with [10-10] along [001], in 88.3 Å² and 215 atoms; the film is strained by +3.8% and +1.7% in the plane and −3.6% along its normal", "values": {"valence_offset_eV": 5.3, "conduction_offset_eV": -4.41, "work_of_separation_J_per_m2": 0.23, "shortest_distance_across_A": 3.22, "interface_dipole_eV": 0.23, "alignment": "straddling (type I), with the lower conduction edge in Bi₂Te₃ and the higher valence edge in Bi₂Te₃"}, "standard_errors": {}, "definitions": {"valence_offset_eV": "The film's valence edge less the substrate's.", "conduction_offset_eV": "The film's conduction edge less the substrate's.", "work_of_separation_J_per_m2": "The energy to part the interface into two relaxed slabs, with the film still strained.", "shortest_distance_across_A": "The shortest distance between an atom of the substrate and one of the film.", "interface_dipole_eV": "How far joining raises the film's levels against the substrate's, from where a common vacuum level puts them."}, "search": ["the learned potential PET-MAD, with D3's dispersion, relaxed 32 placings, and has a work of separation of 0.27 J/m² for this one", "KMgF₃ ends, before relaxing and in one cell of its face, in F, KMgF at 1.4 Å, F₂ at 2.8 Å (the cut goes through a plane of F₂, and leaves it partly filled, with F)", "Bi₂Te₃ ends, before relaxing and in one cell of its face, in Te, Bi at 1.7 Å"], "other_endings": [], "bonding": "shortest distance across 3.22 Å (Te–F, the film's atom first); contacts within 1.17 times their covalent radii and 0.7 Å of both atoms' shortest: Te–K 4.5 per nm² at 3.60–3.91 Å", "structure": {"cell_A": [[-7.9, 0.0, 0.0], [-3.95, -11.172, 0.0], [0.0, 0.0, 64.0]], "symbols": "F K Mg F F F K Mg F F F K Mg F F F K Mg F F F K Mg F F F K Mg F F F K Mg F F F K Mg F F F K Mg F F F K Mg F F F K Mg F F F K Mg F F F K Mg F F F K Mg F F F K Mg F F F K Mg F F F K Mg F F F K Mg F F F K Mg F F F K Mg F F F K Mg F F F K Mg F F F K Mg F F F K Mg F F F K Mg F F F K Mg F F F K Mg F F F K Mg F F Te Bi Te Bi Te Te Bi Te Bi Te Te Bi Te Bi Te Te Bi Te Bi Te Te Bi Te Bi Te Te Bi Te Bi Te Te Bi Te Bi Te Te Bi Te Bi Te Te Bi Te Bi Te Te Bi Te Bi Te Te Bi Te Bi Te Te Bi Te Bi Te Te Bi Te Bi Te Te Bi Te Bi Te Te Bi Te Bi Te", "substrate_atoms": 140, "positions_from_the_learned_potential_A": [[-5.92, -1.4, 7.36], [-7.9, -5.72, 8.36], [-5.92, -2.74, 8.66], [-7.9, -3.02, 8.55], [-5.93, -4.32, 9.84], [-5.93, -1.5, 10.1], [-7.9, -2.83, 11.41], [-5.92, -5.59, 11.37], [-7.9, -5.57, 11.38], [-5.92, -1.4, 12.79], [-5.92, -4.19, 12.79], [-7.9, -5.59, 14.18], [-5.92, -2.79, 14.18], [-7.9, -2.79, 14.18], [-5.92, -4.19, 15.58], [-5.92, -1.4, 15.58], [-7.9, -2.79, 16.98], [-5.92, -5.59, 16.98], [-7.9, -5.59, 16.98], [-5.92, -1.4, 18.37], [-5.92, -4.19, 18.37], [-7.9, -5.59, 19.77], [-5.92, -2.79, 19.77], [-7.9, -2.79, 19.77], [-5.92, -4.16, 21.22], [-5.93, -1.37, 21.14], [-7.9, -2.81, 22.54], [-5.92, -5.59, 22.59], [-7.9, -5.58, 22.59], [-5.94, -1.5, 23.85], [-5.93, -4.32, 24.14], [-7.89, -5.73, 25.52], [-5.92, -2.74, 25.31], [-7.9, -3.01, 25.45], [-5.9, -1.38, 26.6], [-1.97, -1.4, 7.36], [-3.95, -5.72, 8.36], [-1.97, -2.74, 8.66], [-3.95, -3.02, 8.55], [-1.98, -4.32, 9.84], [-1.98, -1.5, 10.1], [-3.95, -2.83, 11.41], [-9.87, -5.59, 11.37], [-3.95, -5.57, 11.38], [-1.98, -1.4, 12.79], [-1.98, -4.19, 12.79], [-3.95, -5.59, 14.18], [-1.98, -2.79, 14.18], [-3.95, -2.79, 14.18], [-1.98, -4.19, 15.58], [-1.98, -1.4, 15.58], [-3.95, -2.79, 16.98], [-1.98, -5.59, 16.98], [-3.95, -5.59, 16.98], [-1.98, -1.4, 18.37], [-1.98, -4.19, 18.37], [-3.95, -5.59, 19.77], [-1.98, -2.79, 19.77], [-3.95, -2.79, 19.77], [-1.98, -4.16, 21.22], [-1.97, -1.37, 21.14], [-3.95, -2.82, 22.54], [-9.87, -5.59, 22.59], [-3.95, -5.58, 22.6], [-1.96, -1.5, 23.85], [-1.96, -4.32, 24.14], [-3.94, -5.69, 25.56], [-1.97, -2.74, 25.31], [-3.95, -2.99, 25.37], [-2.0, -1.39, 26.6], [-5.92, -6.99, 7.36], [-3.95, -0.13, 8.36], [-5.92, -8.33, 8.66], [-7.9, -8.61, 8.55], [-5.93, -9.9, 9.84], [-5.93, -7.08, 10.1], [-7.9, -8.41, 11.41], [-1.97, -0.01, 11.37], [-7.9, -11.16, 11.38], [-5.92, -6.98, 12.79], [-5.92, -9.78, 12.79], [-3.95, 0.0, 14.18], [-5.92, -8.38, 14.18], [-7.9, -8.38, 14.18], [-5.92, -9.78, 15.58], [-5.92, -6.98, 15.58], [-7.9, -8.38, 16.98], [-1.98, 0.0, 16.98], [-3.95, 0.0, 16.98], [-5.92, -6.98, 18.37], [-5.92, -9.78, 18.37], [-3.95, 0.0, 19.77], [-5.92, -8.38, 19.77], [-7.9, -8.38, 19.77], [-5.93, -9.75, 21.22], [-5.92, -6.96, 21.14], [-7.9, -8.41, 22.55], [-1.97, -0.01, 22.59], [-3.95, -0.0, 22.6], [-5.93, -7.09, 23.85], [-5.93, -9.91, 24.14], [-3.94, -0.12, 25.51], [-5.92, -8.33, 25.31], [-7.89, -8.57, 25.43], [-5.88, -6.98, 26.6], [-9.87, -6.99, 7.36], [-7.9, -0.13, 8.36], [-9.87, -8.33, 8.66], [-3.95, -8.61, 8.55], [-9.88, -9.9, 9.84], [-9.88, -7.08, 10.1], [-3.95, -8.41, 11.41], [-5.92, -0.01, 11.37], [-3.95, -11.16, 11.38], [-9.88, -6.98, 12.79], [-9.88, -9.78, 12.79], [0.0, 0.0, 14.18], [-9.88, -8.38, 14.18], [-3.95, -8.38, 14.18], [-9.88, -9.78, 15.58], [-9.88, -6.98, 15.58], [-3.95, -8.38, 16.98], [-5.92, 0.0, 16.98], [0.0, 0.0, 16.98], [-9.88, -6.98, 18.37], [-9.88, -9.78, 18.37], [0.0, 0.0, 19.77], [-9.88, -8.38, 19.77], [-3.95, -8.38, 19.77], [-9.87, -9.74, 21.22], [-9.88, -6.95, 21.14], [-3.95, -8.39, 22.53], [-5.93, -0.01, 22.59], [-3.95, -11.16, 22.6], [-9.87, -7.09, 23.85], [-9.86, -9.91, 24.14], [-7.9, -0.12, 25.58], [-9.87, -8.33, 25.3], [-3.94, -8.6, 25.38], [-9.9, -6.97, 26.59], [-5.13, -10.86, 56.64], [-2.52, -1.92, 54.99], [-7.8, -10.86, 52.97], [-5.2, -10.86, 51.0], [-2.58, -1.92, 49.35], [-7.81, -10.86, 46.45], [-5.19, -1.92, 44.8], [-2.56, -1.92, 42.82], [-7.84, -10.86, 40.85], [-5.21, -1.92, 39.19], [-2.54, -1.92, 36.3], [-7.82, -10.86, 34.65], [-5.23, -10.87, 32.68], [-2.57, -1.92, 30.64], [-7.89, -10.83, 29.07], [-5.13, -1.92, 56.64], [-6.47, -4.15, 54.99], [-7.8, -1.92, 52.97], [-5.2, -1.92, 51.0], [-6.53, -4.15, 49.35], [-7.81, -1.92, 46.45], [-9.14, -4.15, 44.8], [-6.51, -4.16, 42.82], [-7.84, -1.92, 40.85], [-9.16, -4.15, 39.19], [-6.49, -4.16, 36.3], [-7.82, -1.92, 34.65], [-5.21, -1.91, 32.72], [-6.54, -4.15, 30.71], [-7.89, -1.94, 29.07], [-5.13, -6.39, 56.64], [-6.47, -8.62, 54.99], [-7.8, -6.39, 52.97], [-5.2, -6.39, 51.0], [-6.53, -8.62, 49.35], [-7.81, -6.39, 46.45], [-9.14, -8.62, 44.8], [-6.51, -8.62, 42.82], [-7.84, -6.39, 40.85], [-9.16, -8.62, 39.19], [-6.49, -8.63, 36.3], [-7.82, -6.39, 34.65], [-5.22, -6.39, 32.71], [-6.53, -8.61, 30.67], [-7.89, -6.35, 29.09], [-9.08, -4.15, 56.64], [-2.52, -6.39, 54.99], [-3.85, -4.15, 52.97], [-9.15, -4.15, 51.0], [-2.58, -6.39, 49.35], [-3.86, -4.16, 46.45], [-5.19, -6.39, 44.8], [-2.56, -6.39, 42.82], [-3.88, -4.15, 40.85], [-5.21, -6.39, 39.19], [-2.54, -6.39, 36.3], [-3.87, -4.15, 34.65], [-9.18, -4.17, 32.66], [-2.59, -6.39, 30.63], [-3.94, -4.16, 29.02], [-9.08, -8.62, 56.64], [-10.42, -10.85, 54.99], [-3.85, -8.62, 52.97], [-9.15, -8.62, 51.0], [-10.48, -10.86, 49.35], [-3.86, -8.63, 46.45], [-5.19, -10.86, 44.8], [-10.46, -10.86, 42.82], [-3.88, -8.62, 40.85], [-5.21, -10.86, 39.19], [-10.44, -10.86, 36.3], [-3.87, -8.62, 34.65], [-9.17, -8.61, 32.68], [-10.51, -10.86, 30.68], [-3.93, -8.67, 29.01]], "relaxed_positions_A": [[-5.92, -1.4, 7.36], [-7.9, -5.72, 8.36], [-5.92, -2.74, 8.66], [-7.9, -3.02, 8.55], [-5.93, -4.32, 9.84], [-5.93, -1.5, 10.1], [-7.9, -2.83, 11.41], [-5.92, -5.59, 11.37], [-7.9, -5.57, 11.38], [-5.92, -1.4, 12.79], [-5.92, -4.19, 12.79], [-7.9, -5.59, 14.18], [-5.92, -2.79, 14.18], [-7.9, -2.79, 14.18], [-5.92, -4.19, 15.58], [-5.92, -1.4, 15.58], [-7.9, -2.79, 16.98], [-5.92, -5.59, 16.98], [-7.9, -5.59, 16.98], [-5.92, -1.4, 18.37], [-5.92, -4.19, 18.37], [-7.9, -5.59, 19.77], [-5.92, -2.79, 19.77], [-7.9, -2.79, 19.77], [-5.92, -4.16, 21.22], [-5.93, -1.36, 21.14], [-7.9, -2.82, 22.55], [-5.92, -5.59, 22.59], [-7.9, -5.58, 22.58], [-5.94, -1.52, 23.84], [-5.94, -4.32, 24.14], [-7.9, -5.72, 25.51], [-5.92, -2.74, 25.32], [-7.9, -3.0, 25.43], [-5.89, -1.36, 26.58], [-1.97, -1.4, 7.36], [-3.95, -5.72, 8.36], [-1.97, -2.74, 8.66], [-3.95, -3.02, 8.55], [-1.98, -4.32, 9.84], [-1.98, -1.5, 10.1], [-3.95, -2.83, 11.41], [-9.87, -5.59, 11.37], [-3.95, -5.57, 11.38], [-1.98, -1.4, 12.79], [-1.98, -4.19, 12.79], [-3.95, -5.59, 14.18], [-1.98, -2.79, 14.18], [-3.95, -2.79, 14.18], [-1.98, -4.19, 15.58], [-1.98, -1.4, 15.58], [-3.95, -2.79, 16.98], [-1.98, -5.59, 16.98], [-3.95, -5.59, 16.98], [-1.98, -1.4, 18.37], [-1.98, -4.19, 18.37], [-3.95, -5.59, 19.77], [-1.98, -2.79, 19.77], [-3.95, -2.79, 19.77], [-1.98, -4.16, 21.22], [-1.97, -1.36, 21.14], [-3.95, -2.82, 22.55], [-9.87, -5.59, 22.59], [-3.95, -5.58, 22.6], [-1.96, -1.52, 23.84], [-1.96, -4.32, 24.14], [-3.95, -5.7, 25.56], [-1.98, -2.74, 25.32], [-3.95, -2.99, 25.36], [-2.0, -1.36, 26.58], [-5.92, -6.99, 7.36], [-3.95, -0.13, 8.36], [-5.92, -8.33, 8.66], [-7.9, -8.61, 8.55], [-5.93, -9.9, 9.84], [-5.93, -7.08, 10.1], [-7.9, -8.41, 11.41], [-1.97, -0.01, 11.37], [-7.9, -11.16, 11.38], [-5.92, -6.98, 12.79], [-5.92, -9.78, 12.79], [-3.95, 0.0, 14.18], [-5.92, -8.38, 14.18], [-7.9, -8.38, 14.18], [-5.92, -9.78, 15.58], [-5.92, -6.98, 15.58], [-7.9, -8.38, 16.98], [-1.98, 0.0, 16.98], [-3.95, 0.0, 16.98], [-5.92, -6.98, 18.37], [-5.92, -9.78, 18.37], [-3.95, 0.0, 19.77], [-5.92, -8.38, 19.77], [-7.9, -8.38, 19.77], [-5.93, -9.75, 21.22], [-5.92, -6.95, 21.14], [-7.9, -8.41, 22.55], [-1.97, -0.01, 22.59], [-3.95, -0.0, 22.59], [-5.94, -7.1, 23.84], [-5.93, -9.91, 24.14], [-3.95, -0.13, 25.48], [-5.92, -8.33, 25.31], [-7.9, -8.58, 25.41], [-5.9, -6.96, 26.58], [-9.87, -6.99, 7.36], [-7.9, -0.13, 8.36], [-9.87, -8.33, 8.66], [-3.95, -8.61, 8.55], [-9.88, -9.9, 9.84], [-9.88, -7.08, 10.1], [-3.95, -8.41, 11.41], [-5.92, -0.01, 11.37], [-3.95, -11.16, 11.38], [-9.88, -6.98, 12.79], [-9.88, -9.78, 12.79], [0.0, 0.0, 14.18], [-9.88, -8.38, 14.18], [-3.95, -8.38, 14.18], [-9.88, -9.78, 15.58], [-9.88, -6.98, 15.58], [-3.95, -8.38, 16.98], [-5.92, 0.0, 16.98], [0.0, 0.0, 16.98], [-9.88, -6.98, 18.37], [-9.88, -9.78, 18.37], [0.0, 0.0, 19.77], [-9.88, -8.38, 19.77], [-3.95, -8.38, 19.77], [-9.87, -9.74, 21.22], [-9.88, -6.95, 21.14], [-3.95, -8.4, 22.55], [-5.93, -0.01, 22.59], [-3.95, -11.16, 22.58], [-9.86, -7.1, 23.84], [-9.87, -9.91, 24.14], [-7.9, -0.11, 25.59], [-9.87, -8.33, 25.31], [-3.95, -8.58, 25.37], [-9.89, -6.95, 26.58], [-5.15, -10.85, 56.65], [-2.53, -1.91, 55.0], [-7.82, -10.85, 52.99], [-5.22, -10.85, 51.01], [-2.6, -1.92, 49.36], [-7.82, -10.86, 46.46], [-5.2, -1.92, 44.81], [-2.57, -1.92, 42.83], [-7.85, -10.85, 40.86], [-5.23, -1.92, 39.21], [-2.56, -1.92, 36.31], [-7.84, -10.85, 34.66], [-5.23, -10.87, 32.66], [-2.57, -1.92, 30.64], [-7.88, -10.82, 29.05], [-5.15, -1.92, 56.65], [-6.48, -4.15, 55.0], [-7.82, -1.91, 52.99], [-5.22, -1.91, 51.01], [-6.55, -4.15, 49.36], [-7.82, -1.92, 46.46], [-9.15, -4.15, 44.81], [-6.52, -4.15, 42.83], [-7.85, -1.91, 40.86], [-9.18, -4.15, 39.21], [-6.51, -4.15, 36.31], [-7.84, -1.92, 34.66], [-5.22, -1.91, 32.7], [-6.56, -4.15, 30.72], [-7.88, -1.95, 29.05], [-5.15, -6.38, 56.65], [-6.48, -8.62, 55.0], [-7.82, -6.38, 52.99], [-5.22, -6.38, 51.01], [-6.55, -8.62, 49.36], [-7.82, -6.39, 46.46], [-9.15, -8.62, 44.81], [-6.52, -8.62, 42.83], [-7.85, -6.38, 40.86], [-9.18, -8.62, 39.21], [-6.51, -8.62, 36.31], [-7.84, -6.38, 34.66], [-5.22, -6.39, 32.69], [-6.53, -8.62, 30.69], [-7.88, -6.37, 29.08], [-9.1, -4.15, 56.65], [-2.53, -6.38, 55.0], [-3.87, -4.15, 52.99], [-9.17, -4.15, 51.01], [-2.6, -6.38, 49.36], [-3.87, -4.15, 46.46], [-5.2, -6.38, 44.81], [-2.57, -6.39, 42.83], [-3.9, -4.15, 40.86], [-5.23, -6.38, 39.21], [-2.56, -6.39, 36.31], [-3.89, -4.15, 34.66], [-9.19, -4.16, 32.65], [-2.59, -6.39, 30.64], [-3.94, -4.15, 29.0], [-9.1, -8.62, 56.65], [-10.43, -10.85, 55.0], [-3.87, -8.62, 52.99], [-9.17, -8.62, 51.01], [-10.5, -10.85, 49.36], [-3.87, -8.62, 46.46], [-5.2, -10.85, 44.81], [-10.47, -10.86, 42.83], [-3.9, -8.62, 40.86], [-5.23, -10.85, 39.21], [-10.46, -10.86, 36.31], [-3.89, -8.62, 34.66], [-9.18, -8.62, 32.66], [-10.51, -10.85, 30.68], [-3.93, -8.66, 29.0]], "largest_force_eV_per_A": 0.068}, "notes_on_the_results": {"warnings": ["KMgF₃'s bare levels, and so the dipole, are those of its partly filled plane, and may be far from a real surface's. So may the line-up, where the crystals hardly bond.", "Spin–orbit coupling may close or invert Bi₂Te₃'s gap, so its edges may be out by a few tenths of an eV.", "The comparison with measurements had no search of the whole zone, and took every spin–orbit shift from r²SCAN, so it doesn't test how the edges of Bi₂Te₃ are found here."]}, "run_times": ["structure search with the learned potential PET-MAD and D3 (215 atoms): 327 s on 16 vCPUs (Intel Xeon).", "r²SCAN+rVV10 potentials and edges of a bulk crystal in our DFT code, 2 runs (5 atoms): 4 to 7 s each on 16 vCPUs (AMD EPYC).", "HSE06 band edges of a bulk crystal in our DFT code, 2 runs (5 atoms): 8 to 10 s each on 16 vCPUs (AMD EPYC, Intel Xeon).", "r²SCAN+rVV10 relaxation of a slab in our DFT code, 3 runs (75 to 215 atoms): 89 to 591 s each on 16 vCPUs (AMD EPYC, Intel Xeon).", "r²SCAN+rVV10 single point of a slab in our DFT code, 3 runs (75 to 215 atoms): 78 to 432 s each on 16 vCPUs (AMD EPYC, Intel Xeon).", "HSE06 band edges of KMgF₃, at listed points and over the zone, in our DFT code (5 atoms): 9 s on 16 vCPUs (AMD EPYC).", "HSE06 band edges of Bi₂Te₃, at listed points and over the zone, in our DFT code (5 atoms): 14 s on 16 vCPUs (AMD EPYC).", "HSE06 band edges of Bi₂Te₃ over the zone, without and with spin–orbit coupling, each started from r²SCAN, in our DFT code (5 atoms): 174 s on 16 vCPUs (Intel Xeon)."]}